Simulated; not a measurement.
{"material": "Fd-3m Bi₂Ir₂O₇(111) on P6₃/m Si₃N₄(0001)", "family": "metals on semiconductors and insulators", "design": {"substrate": "Si3N4", "film": "Bi2Ir2O7", "fit": 1}, "method": "One abrupt interface between two stoichiometric slabs in vacuum, at 0 K, with the film strained to the substrate. Indices are on the axes of each space group's standard setting. Each crystal was relaxed beforehand in r²SCAN+rVV10 in VASP. The learned potential PET-MAD ranked its faces and endings, and with D3 chose the arrangement, and but for magnetic metals and some other magnets set the film's thinning and inner displacements and each slab's far face, which DFT holds as they are. r²SCAN+rVV10 in our DFT code (PAW, 480 eV, dipole correction) relaxed up to 6 Å on each side of the interface, and the same atoms of each slab alone, for up to three pairs of endings. The values are those of the pair with the highest work of separation less the cost of its two cuts, which is the potential's less what the bare slabs gain in DFT. Band edges are those of the unstrained bulk crystals in HSE06, plus any spin–orbit shift from r²SCAN in VASP, lined up by the atoms' potentials in each slab's middle, and followed to the interface along any field there.", "check_against_measurements": {"summary": "The barriers were compared with published measurements on 249 pairs, whatever face was measured and with a pair's two barriers related by its measured gap, and were 0.45 eV off for electrons and 0.53 for holes (root mean square), with the largest misses on wide gaps. Their differences between two substrates under one metal beat predicting none, though for electrons only narrowly without the gaps of over 5 eV, but those between two metals on one substrate didn't: they were 0.44 eV off against 0.38, though 70% of those measured at 0.2 eV or more had the right sign. The works were compared with those of 62 pairs, mostly from liquid drops on ceramics or glass and then raised by 28% (the median by which the solid metals' calculated surface energies exceed their liquids' measured surface tensions), and were 0.76 J/m² too high on average, most of all on nitrides, SiC and diamond, and their differences were worse than predicting none (1.04 against 0.54 J/m²). The dipole is unchecked. Where two metals' barriers were calculated to differ by 0.65 eV or more, the measured difference was typically a third of that, so a ranking of metals is the calculation's, and may not hold in real contacts. The 25 electron barriers that were calculated at 0.6 eV or less, with 1.5 eV or more for holes, were 0.5 eV too low on average. About a fifth of the library was added after this comparison: most of its magnets, ordered alloys and semimetals, every crystal of over 24 atoms, and those with Pr, Nd or a noble gas. Eleven electron barriers with those metals, seven of them Cr's, were then 0.77 eV off, or 0.43 without Cr on BN, which was 2.2 eV too low. Three more were stopped unfinished.", "properties": {"electron barrier": {"bar": "missed, with an error in a change of substrate of 0.63 eV, against a bar of 0.40 and 1.31 for predicting no change", "least_change_taken_as_resolved": "0.65 eV"}, "hole barrier": {"bar": "missed, with an error in a change of substrate of 0.80 eV, against a bar of 0.40 and 1.71 for predicting no change", "least_change_taken_as_resolved": "0.8 eV"}}, "failed": {"a barrier's change between two metals on one substrate": "an error of 0.44 eV, against a bar of 0.40 and 0.38 for predicting no change", "work of separation": "an error in a change of 1.04 J/m², against a bar of 0.45 and 0.54 for predicting no change"}}, "known_limit": "Against measurements of liquid metals on crystals with a gap, this method's works of separation did worse than predicting no change. They are those of ideal, clean faces, and can be many times the measured ones, above all on diamond, SiC and nitrides.", "warnings": ["Nothing tests how far the two crystals would react in time, or whether this interface could be grown. Other faces, endings or oxygen contents can give very different values."], "caution": "Some of these results are doubtful; see the notes after them.", "substrate": {"formula": "Si3N4", "space_group": "P6_3/m", "lattice_lengths_A": [7.597, 7.597, 2.903], "face": "(0001)", "cells_in_the_ending": 1, "outer_planes_before_relaxing": "Si₃N₄, Si₃N₄ at 1.5 Å, Si₃N₄ at 2.9 Å", "on_the_relaxed_bare_face": "each element's outermost atom lies at a depth of 0.0 Å for N and 0.5 Å for Si", "hse06_gap_eV": 5.79, "r2scan_rvv10_gap_without_spin_orbit_coupling_eV": 4.97, "spin_orbit_coupling_included": false, "bare_ionisation_energy_eV": 6.82, "bare_electron_affinity_eV": 1.03}, "film": {"formula": "Bi2Ir2O7", "space_group": "Fd-3m", "lattice_lengths_A": [10.308, 10.308, 10.308], "face": "(111)", "cells_in_the_ending": 1, "outer_planes_before_relaxing": "O₄, Bi₃Ir at 1.0 Å, O₄ at 1.9 Å", "on_the_relaxed_bare_face": "each element's outermost atom lies at a depth of 0.0 Å for O, 0.9 Å for Bi and 1.0 Å for Ir", "note": "The lattice lengths are the unstrained crystal's, and the bare levels the strained film's.", "bare_work_function_eV": 5.7}, "fit": "1 cell of Bi₂Ir₂O₇(111) on 1 of Si₃N₄(0001), with [1-10] along [11-20], in 50.0 Å² and 135 atoms; the film is strained by +4.2% and +4.2% in the plane and −3.2% along its normal", "values": {"electron_barrier_eV": 5.11, "hole_barrier_eV": 0.68, "work_of_separation_J_per_m2": 3.33, "shortest_distance_across_A": 1.66, "interface_dipole_eV": -0.44}, "standard_errors": {"electron_barrier_eV": 0.2, "hole_barrier_eV": 0.2, "interface_dipole_eV": 0.2}, "definitions": {"electron_barrier_eV": "The substrate's conduction edge less the Fermi level.", "hole_barrier_eV": "The Fermi level less the substrate's valence edge.", "work_of_separation_J_per_m2": "The energy to part the interface into two relaxed slabs, with the film still strained.", "shortest_distance_across_A": "The shortest distance between an atom of the substrate and one of the film.", "interface_dipole_eV": "How far joining raises the film's levels against the substrate's, from where a common vacuum level puts them.", "standard_errors": "Rough allowances for tied endings, a field in a slab, charge in r²SCAN's bands or a semimetal's gap on the k-mesh. They aren't statistical, and leave out the method's own error."}, "search": ["the learned potential PET-MAD, with D3's dispersion, relaxed 48 placings of 2 pairs of endings, and has a work of separation of 3.41 J/m² for this one", "Si₃N₄ ends, before relaxing and in one cell of its face, in Si₃N₄, Si₃N₄ at 1.5 Å, Si₃N₄ at 2.9 Å", "Bi₂Ir₂O₇ ends, before relaxing and in one cell of its face, in O₄, Bi₃Ir at 1.0 Å, O₄ at 1.9 Å"], "other_endings": ["in the same DFT with Bi₂Ir₂O₇ ending in O₃, BiIr₃ at 0.5 Å, O₃ at 1.0 Å, O₄ at 2.5 Å, which ranks 0.26 J/m² behind: electron barrier 4.92 eV, hole barrier 0.87 eV, dipole −2.01 eV and work of separation 3.08 J/m², with a bare work function of 3.94 eV for Bi₂Ir₂O₇ and O–Si nearest across (its joined cell's furthest atom, of O, moved 0.40 Å; less sure, for a slab that may have changed form)"], "bonding": "shortest distance across 1.66 Å (O–Si, the film's atom first); contacts within 1.17 times their covalent radii and 0.7 Å of both atoms' shortest: O–Si 6.0 per nm² at 1.66–1.67 Å, Bi–N 6.0 per nm² at 2.25–2.26 Å", "structure": {"cell_A": [[7.597, 0.0, 0.0], [-3.799, 6.579, 0.0], [0.0, 0.0, 43.2]], "symbols": "Si Si Si N N N N Si Si Si N N N N Si Si Si N N N N Si Si Si N N N N Si Si Si N N N N Si Si Si N N N N Si Si Si N N N N Si Si Si N N N N Si Si Si N N N N Si Si Si N N N N Si Si Si N N N N Si Si Si N N N N Si Si Si N N N N O O O Bi Ir Ir Ir O O O O O O O Bi Bi Bi Ir O O O O O O O Bi Ir Ir Ir O O O O O O O Bi Bi Bi Ir O O O O", "substrate_atoms": 91, "positions_from_the_learned_potential_A": [[0.04, 2.71, 7.48], [-1.48, 5.19, 7.48], [1.43, 5.27, 7.48], [-0.0, 4.39, 7.01], [1.41, 1.93, 7.21], [4.76, 4.4, 7.21], [5.22, 0.26, 7.21], [3.98, 3.91, 8.61], [5.19, 1.18, 8.61], [2.23, 1.5, 8.61], [3.8, 2.19, 8.67], [2.34, 4.55, 8.71], [-1.04, 2.27, 8.71], [-1.32, 6.34, 8.71], [-0.19, 2.65, 10.18], [-1.41, 5.41, 10.19], [1.59, 5.1, 10.19], [-0.0, 4.39, 10.13], [1.38, 1.91, 10.13], [4.76, 4.43, 10.13], [5.25, 0.24, 10.13], [4.01, 3.91, 11.6], [5.18, 1.16, 11.6], [2.21, 1.52, 11.59], [3.8, 2.19, 11.6], [2.42, 4.6, 11.61], [-1.02, 2.19, 11.61], [-1.39, 6.37, 11.61], [-0.22, 2.67, 13.05], [-1.38, 5.43, 13.05], [1.59, 5.06, 13.05], [-0.0, 4.39, 13.05], [1.37, 1.97, 13.05], [4.82, 4.41, 13.05], [5.2, 0.2, 13.05], [4.01, 3.91, 14.5], [5.18, 1.15, 14.5], [2.21, 1.52, 14.5], [3.8, 2.19, 14.5], [2.43, 4.61, 14.5], [-1.02, 2.17, 14.5], [-1.41, 6.38, 14.5], [-0.22, 2.67, 15.95], [-1.38, 5.43, 15.95], [1.59, 5.06, 15.95], [-0.0, 4.39, 15.95], [1.37, 1.97, 15.95], [4.82, 4.41, 15.95], [5.2, 0.2, 15.95], [4.01, 3.91, 17.41], [5.18, 1.15, 17.41], [2.21, 1.52, 17.41], [3.8, 2.19, 17.41], [2.43, 4.61, 17.41], [-1.02, 2.17, 17.41], [-1.41, 6.38, 17.41], [-0.22, 2.67, 18.86], [-1.38, 5.43, 18.86], [1.59, 5.06, 18.86], [-0.0, 4.39, 18.86], [1.37, 1.97, 18.86], [4.82, 4.41, 18.86], [5.2, 0.2, 18.86], [4.01, 3.91, 20.32], [5.18, 1.15, 20.31], [2.21, 1.52, 20.32], [3.8, 2.19, 20.3], [2.43, 4.61, 20.29], [-1.02, 2.17, 20.3], [-1.42, 6.38, 20.3], [-0.2, 2.67, 21.74], [-1.39, 5.41, 21.74], [1.58, 5.07, 21.74], [0.0, 4.38, 21.67], [1.39, 1.96, 21.76], [4.81, 4.4, 21.76], [5.2, 0.22, 21.76], [3.98, 3.91, 23.25], [5.19, 1.18, 23.24], [2.23, 1.49, 23.25], [3.8, 2.19, 23.24], [2.4, 4.6, 23.18], [-1.02, 2.2, 23.18], [-1.39, 6.36, 23.18], [-0.1, 2.7, 24.57], [-1.41, 5.32, 24.58], [1.51, 5.14, 24.57], [0.0, 4.38, 24.39], [1.37, 1.88, 24.65], [4.74, 4.45, 24.65], [5.28, 0.24, 24.63], [2.37, 3.04, 36.19], [5.33, 3.06, 36.08], [3.83, 0.46, 36.13], [-0.37, 4.29, 36.01], [2.05, 1.18, 35.73], [3.77, 4.31, 35.71], [5.66, 1.09, 35.7], [-2.17, 5.64, 35.43], [2.26, 5.67, 35.32], [0.02, 1.85, 35.39], [2.25, 1.28, 33.82], [5.4, 1.28, 33.81], [3.82, 4.01, 33.81], [-0.06, 4.35, 33.92], [1.89, 5.46, 32.99], [0.03, 2.2, 32.95], [-1.87, 5.45, 32.87], [3.81, 2.19, 32.93], [3.78, 6.55, 32.42], [5.37, 3.11, 31.98], [2.24, 3.08, 31.99], [3.8, 0.38, 31.99], [-1.5, 5.27, 30.51], [1.56, 5.27, 30.46], [-0.0, 2.6, 30.47], [7.46, 0.06, 29.89], [-1.91, 3.32, 30.05], [0.04, 6.58, 30.05], [1.92, 3.25, 30.05], [5.38, 1.31, 29.7], [2.29, 1.29, 29.69], [3.79, 3.96, 29.7], [-1.57, 3.74, 28.18], [1.37, 3.34, 28.18], [0.22, 6.07, 28.18], [7.55, 0.02, 27.77], [1.8, 1.36, 26.86], [4.06, 4.35, 26.85], [5.5, 0.9, 26.82], [0.0, 4.38, 27.27], [3.78, 2.21, 26.65], [1.86, 4.76, 26.14], [-1.24, 5.81, 26.15], [-0.61, 2.59, 26.14]], "relaxed_positions_A": [[0.04, 2.71, 7.48], [-1.48, 5.19, 7.48], [1.43, 5.27, 7.48], [-0.0, 4.39, 7.01], [1.41, 1.93, 7.21], [4.76, 4.4, 7.21], [5.22, 0.26, 7.21], [3.98, 3.91, 8.61], [5.19, 1.18, 8.61], [2.23, 1.5, 8.61], [3.8, 2.19, 8.67], [2.34, 4.55, 8.71], [-1.04, 2.27, 8.71], [-1.32, 6.34, 8.71], [-0.19, 2.65, 10.18], [-1.41, 5.41, 10.19], [1.59, 5.1, 10.19], [-0.0, 4.39, 10.13], [1.38, 1.91, 10.13], [4.76, 4.43, 10.13], [5.25, 0.24, 10.13], [4.01, 3.91, 11.6], [5.18, 1.16, 11.6], [2.21, 1.52, 11.59], [3.8, 2.19, 11.6], [2.42, 4.6, 11.61], [-1.02, 2.19, 11.61], [-1.39, 6.37, 11.61], [-0.22, 2.67, 13.05], [-1.38, 5.43, 13.05], [1.59, 5.06, 13.05], [0.0, 4.39, 13.05], [1.37, 1.97, 13.05], [4.82, 4.41, 13.05], [5.2, 0.2, 13.05], [4.01, 3.91, 14.5], [5.18, 1.15, 14.5], [2.21, 1.52, 14.5], [3.8, 2.19, 14.5], [2.43, 4.61, 14.5], [-1.02, 2.17, 14.5], [-1.41, 6.38, 14.5], [-0.22, 2.67, 15.95], [-1.38, 5.43, 15.95], [1.59, 5.06, 15.95], [0.0, 4.39, 15.95], [1.37, 1.97, 15.95], [4.82, 4.41, 15.95], [5.2, 0.2, 15.95], [4.01, 3.91, 17.41], [5.18, 1.15, 17.41], [2.21, 1.52, 17.41], [3.8, 2.19, 17.41], [2.43, 4.61, 17.41], [-1.02, 2.17, 17.41], [-1.41, 6.38, 17.41], [-0.22, 2.67, 18.86], [-1.38, 5.43, 18.86], [1.59, 5.06, 18.86], [0.0, 4.39, 18.86], [1.37, 1.97, 18.86], [4.82, 4.41, 18.86], [5.2, 0.2, 18.86], [4.01, 3.91, 20.32], [5.18, 1.15, 20.31], [2.21, 1.52, 20.32], [3.8, 2.19, 20.31], [2.43, 4.62, 20.3], [-1.02, 2.17, 20.3], [-1.41, 6.38, 20.3], [-0.2, 2.67, 21.75], [-1.39, 5.42, 21.75], [1.59, 5.07, 21.75], [-0.0, 4.39, 21.69], [1.38, 1.96, 21.78], [4.8, 4.4, 21.77], [5.21, 0.22, 21.77], [3.97, 3.91, 23.24], [5.19, 1.18, 23.24], [2.23, 1.49, 23.25], [3.8, 2.19, 23.26], [2.4, 4.6, 23.2], [-1.01, 2.2, 23.2], [-1.38, 6.36, 23.21], [-0.1, 2.7, 24.59], [-1.41, 5.32, 24.59], [1.51, 5.14, 24.58], [-0.0, 4.38, 24.42], [1.37, 1.88, 24.67], [4.74, 4.45, 24.66], [5.28, 0.25, 24.65], [2.37, 3.04, 36.18], [5.34, 3.07, 36.08], [3.83, 0.47, 36.13], [-0.37, 4.3, 36.0], [2.05, 1.18, 35.73], [3.77, 4.31, 35.71], [5.66, 1.09, 35.7], [-2.16, 5.64, 35.43], [2.26, 5.68, 35.32], [0.02, 1.85, 35.38], [2.25, 1.29, 33.82], [5.4, 1.29, 33.81], [3.82, 4.02, 33.81], [-0.05, 4.36, 33.92], [1.89, 5.47, 32.99], [0.03, 2.2, 32.95], [-1.86, 5.45, 32.86], [3.81, 2.2, 32.92], [3.78, 6.56, 32.41], [5.37, 3.11, 31.98], [2.25, 3.09, 31.99], [3.8, 0.39, 31.99], [-1.49, 5.26, 30.51], [1.54, 5.26, 30.46], [0.0, 2.63, 30.49], [7.46, 0.02, 29.87], [-1.9, 3.32, 30.06], [0.04, 6.58, 30.07], [1.91, 3.26, 30.06], [5.37, 1.32, 29.71], [2.29, 1.29, 29.71], [3.78, 3.97, 29.71], [-1.56, 3.71, 28.2], [1.37, 3.36, 28.2], [0.2, 6.09, 28.2], [7.54, -0.0, 27.77], [1.8, 1.35, 26.82], [4.06, 4.34, 26.82], [5.5, 0.9, 26.8], [0.0, 4.39, 27.33], [3.77, 2.21, 26.67], [1.88, 4.76, 26.16], [-1.26, 5.82, 26.17], [-0.61, 2.58, 26.16]], "largest_force_eV_per_A": 0.029}, "notes_on_the_results": {"warnings": ["The Fermi level has reached r²SCAN's own valence band, whose carriers hold it back, so the barriers are less sure. The edges are read just behind the relaxed atoms."]}, "run_times": ["structure search with the learned potential PET-MAD and D3 (135 atoms): 597 s on 16 vCPUs (AMD EPYC).", "r²SCAN+rVV10 potentials and edges of a bulk crystal in our DFT code (14 atoms): 7 s on 16 vCPUs (AMD EPYC).", "HSE06 band edges of a bulk crystal in our DFT code (14 atoms): 12 s on 16 vCPUs (AMD EPYC).", "r²SCAN+rVV10 relaxation of a slab in our DFT code, 5 runs (44 to 135 atoms): 56 to 729 s each on 16 vCPUs (AMD EPYC, Intel Xeon).", "r²SCAN+rVV10 single point of a slab in our DFT code, 5 runs (44 to 135 atoms): 37 to 443 s each on 16 vCPUs (AMD EPYC)."]}